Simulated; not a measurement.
{"property": "energy of slip along a plane", "host": "Hf", "host_structure": "hcp", "slip": "slip by 1/3[1 -1 0 0] on (0 0 0 1)", "condition": "+3% of normal strain", "series": ["The slip by 1/3[1 -1 0 0] on (0 0 0 1) in hcp Hf, by normal strain"], "definition": "It's the generalised stacking-fault energy: the excess over the perfect crystal, for each unit of area, as the crystal above a plane slips on that below. Its highest value is the unstable fault energy, and isn't a dislocation's Peierls barrier. On the straight path the atoms and the cell relax only along the normal. No atom relaxes along the vector, and the plane keeps its smallest cell, so a lower route may exist. The strain lies along the normal, with the plane's lattice held. Every functional's energy is at r²SCAN's constant normal stress, and counts the work done against that, which is most of the strain's effect, so their agreement on it says little.", "method": "r²SCAN, with plane waves and PAW, in a leaning periodic cell of 8 atoms with no vacuum, and one slip plane in its 21 Å. The learned potential PET-MAD mapped 77 shifts, up to 0.7 Å to either side of the straight path, in the unstrained neutral crystal. It found no route over 4% lower, and r²SCAN's top fell by under 2% when it was shaken and freed sideways. The plane waves faded out smoothly about a cutoff of 330 eV, with Gaussian smearing of 0.2 eV, and energies are taken to zero width. It was relaxed on 14×14×3 k-points, and its energy is on 27×27×4. The DFT code's search for lower electronic states ran on each final structure, and included magnetic ones. PBEsol, RPBE and LDA repeated the highest points and the end as single points on r²SCAN's structures, at 300, 300 and 300 eV. The structures were scaled by 0.989 for PBEsol, 1.012 for RPBE and 0.977 for LDA, which brings the pure host to that functional's own volume. There is no spin–orbit coupling, and no vibration or temperature. Neighbours are listed out to 3.81 Å, or to 1.22 times the nearest one's distance if that is more.", "known_errors": "The energy of slip hasn't been checked against measurements. Cells half as long again moved six curves' tops by 0.3% on average. A search on a wider grid, with about four times the points, found no lower unbroken path for any of 20 curves drawn at random. The effect of strain or of carriers hasn't been checked against measurements.", "doubts": ["Some of these results are doubtful; see the notes after them."], "geometry_r2SCAN": {"vector_in_the_printed_cells_ang": [0.0, 1.847, 0.0], "its_length_ang": 1.847, "gap_between_the_atomic_planes_ang": 2.599}, "straight_path": {"highest_energy_mJ_per_m2": {"r2SCAN": 435, "PBEsol": 383, "RPBE": 358, "LDA": 378}, "agreement": "The methods agree on the sign. They span 77, or 20% of their mean size.", "its_share_of_the_vector": 0.7, "steepest_slope_r2SCAN_GPa": 5.89, "curve_r2SCAN": {"share_of_the_vector": [0.1, 0.2, 0.3, 0.4, 0.5, 0.6, 0.68, 0.7, 0.8, 0.9, 1.0], "energy_mJ_per_m2": [33.6, 118, 222, 317, 376, 414, 432, 435, 375, 311, 284], "restoring_stress_GPa": [3.29, 4.99, 5.07, 4.27, 2.61, 1.16, -0.53, -1.74, -3.34, -2.55, 0.0], "expansion_along_the_normal_ang": [0.01, 0.03, 0.06, 0.09, 0.12, 0.14, 0.14, 0.13, 0.12, 0.12, 0.12], "largest_moment_muB": [0.0, 0.0, 0.0, 0.0, 0.24, 0.31, 0.22, 0.0, 0.0, 0.0, 0.0], "shortest_distance_across_the_plane_ang": ["Hf–Hf 3.15", "Hf–Hf 3.15", "Hf–Hf 3.16", "Hf–Hf 3.18", "Hf–Hf 3.20", "Hf–Hf 3.22", "Hf–Hf 3.21", "Hf–Hf 3.21", "Hf–Hf 3.19", "Hf–Hf 3.19", "Hf–Hf 3.22"]}, "at_the_highest_point_r2SCAN": {"on_the_coarser_mesh_mJ_per_m2": 431, "nearest_inequivalent_atoms": [{"element": "Hf", "height_ang": -3.94, "neighbours_ang": "3 Hf at 3.154, 6 Hf at 3.199, 3 Hf at 3.222"}, {"element": "Hf", "height_ang": -1.38, "neighbours_ang": "3 Hf at 3.154, 6 Hf at 3.199, 2 Hf at 3.210, 1 Hf at 3.657"}], "cell_ang": [[3.199, 0.0, 0.0], [1.599, 2.77, 0.0], [0.0, 1.293, 20.926]], "atoms_ang": ["Hf 1.599 0.923 1.241", "Hf 3.199 1.847 3.821", "Hf 1.599 0.923 6.461", "Hf 3.199 1.847 9.018", "Hf 1.599 2.216 11.776", "Hf 3.199 3.139 14.333", "Hf 1.599 2.216 16.972", "Hf 3.199 3.139 19.552"]}}, "energy_at_the_straight_path's_end_mJ_per_m2": {"r2SCAN": 284, "PBEsol": 281, "RPBE": 235, "LDA": 303}, "perfect_crystal_r2SCAN": {"space_group": "P6_3/mmc (194)", "unstrained_cell_to_which_the_indices_refer": {"a_ang": 3.198, "b_ang": 3.198, "c_ang": 5.047, "alpha": 90.0, "beta": 90.0, "gamma": 120.0}, "bulk_modulus_at_fixed_shape_and_sites_GPa": 110, "stress_xx_yy_zz_GPa_tension_positive": [1.8, 1.8, 5.7], "atoms": [{"element": "Hf", "neighbours_ang": "6 Hf at 3.188, 6 Hf at 3.199"}]}, "notes_on_the_results": {"doubts": ["r²SCAN gave atoms moments of up to 0.31 μB, though the host isn't a magnet. It tends to overstate metals' magnetism."]}, "run_times": ["r²SCAN relaxation of the perfect crystal, in the DFT code (2 atoms): 20 s on 8 vCPUs (AMD EPYC).", "a search of paths of slip on the learned potential PET-MAD (6 atoms): 25 s on 16 vCPUs (AMD EPYC).", "r²SCAN single points of the perfect crystal, in the DFT code (8 atoms): 130 s on 8 vCPUs (Intel Xeon).", "r²SCAN relaxations and single points along a slip, in the DFT code, 3 runs (8 atoms): 405 to 3,571 s each on 16 vCPUs (Intel Xeon, Intel Xeon 6975P-C).", "PBEsol search for the perfect crystal's volume, in the DFT code (2 atoms): 12 s on 8 vCPUs (Intel Xeon).", "PBEsol single points on r²SCAN's structures, in the DFT code (8 atoms): 97 s on 16 vCPUs (AMD EPYC).", "RPBE search for the perfect crystal's volume, in the DFT code (2 atoms): 15 s on 8 vCPUs (Intel Xeon).", "RPBE single points on r²SCAN's structures, in the DFT code (8 atoms): 92 s on 16 vCPUs (AMD EPYC).", "LDA search for the perfect crystal's volume, in the DFT code (2 atoms): 11 s on 8 vCPUs (Intel Xeon).", "LDA single points on r²SCAN's structures, in the DFT code (8 atoms): 125 s on 16 vCPUs (Intel Xeon)."]}